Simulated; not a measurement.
{"series": "Adsorption of the fluoromethanes on 4H-SiC(0001), with one OH on each top Si atom", "what_changes": "the number of F", "about": "These values are gathered from the members' own records, and the series may have further members that aren't given here. A pair of members is compared in the methods that have both. The methods disagree on it if two put it in opposite orders, each by more than any stated margin, and it's otherwise too close to tell if one is within that margin. Signs are counted likewise. A percentage is null where the mean size is within the margin. Agreement between methods doesn't show that they're right.", "quantities": [{"quantity": "adsorption energy, in eV", "methods_and_checks": ["Plane-wave PAW DFT, with one adsorbate in a periodic slab's cell. A learned potential proposed the poses, r²SCAN+rVV10 relaxed the best, and the other functionals took its lowest structure, which they relaxed again on metals and left as it was elsewhere, so another form may be lower in them. Each value is for the lowest structure found in which the adsorbate stays whole, counted from the clean slab and the free adsorbate, and is negative for binding. A member that reacted in every start, or in effect in its lowest structure, is missing. Reactions weren't searched for and no barrier was calculated, so a member with no remark on a lower product may be only metastable too. Members can also differ in their cell, as each one's coverage shows, and unlike surfaces in their slab's thickness and in how fully they're ended."], "members": [{"member": "CH4", "note": "1.0 per nm²; no bond to the surface; its class is unchecked against measurements", "r²SCAN+rVV10": -0.13, "rev-vdW-DF2": -0.11, "RPBE-D3": -0.14, "HSE06-D3": -0.13, "ωB97M-V": -0.14}, {"member": "CHF3", "note": "1.0 per nm²; no bond to the surface; its class is unchecked against measurements", "r²SCAN+rVV10": -0.26, "rev-vdW-DF2": -0.19, "RPBE-D3": -0.2, "HSE06-D3": -0.2, "ωB97M-V": -0.25}, {"member": "CF4", "note": "1.0 per nm²; no bond to the surface; its class is unchecked against measurements", "r²SCAN+rVV10": -0.23, "rev-vdW-DF2": -0.16, "RPBE-D3": -0.14, "HSE06-D3": -0.14, "ωB97M-V": -0.21}], "agreement": {"margin": 0.05, "all methods": {"on_each_member's_sign": {"agree": 3, "disagree": 0}, "on_each_pair's_order": {"agree": 1, "disagree": 0, "too_close_to_tell": 2}}, "rev-vdW-DF2 against r²SCAN+rVV10": {"on_each_member's_sign": {"agree": 3, "disagree": 0}, "on_each_pair's_order": {"agree": 1, "disagree": 0, "too_close_to_tell": 2}, "mean_difference": 0.0533, "mean_absolute_difference_as_percent_of_the_mean_size": 25.8, "mean_absolute_difference_in_changes_between_members_as_percent_of_their_mean_size": 38.5}, "RPBE-D3 against r²SCAN+rVV10": {"on_each_member's_sign": {"agree": 3, "disagree": 0}, "on_each_pair's_order": {"agree": 1, "disagree": 0, "too_close_to_tell": 2}, "mean_difference": 0.0467, "mean_absolute_difference_as_percent_of_the_mean_size": 25.8, "mean_absolute_difference_in_changes_between_members_as_percent_of_their_mean_size": 76.9}, "HSE06-D3 against r²SCAN+rVV10": {"on_each_member's_sign": {"agree": 3, "disagree": 0}, "on_each_pair's_order": {"agree": 1, "disagree": 0, "too_close_to_tell": 2}, "mean_difference": 0.05, "mean_absolute_difference_as_percent_of_the_mean_size": 24.2, "mean_absolute_difference_in_changes_between_members_as_percent_of_their_mean_size": 69.2}, "ωB97M-V against r²SCAN+rVV10": {"on_each_member's_sign": {"agree": 3, "disagree": 0}, "on_each_pair's_order": {"agree": 2, "disagree": 0, "too_close_to_tell": 1}, "mean_difference": 0.00667, "mean_absolute_difference_as_percent_of_the_mean_size": 6.5, "mean_absolute_difference_in_changes_between_members_as_percent_of_their_mean_size": 23.1}}}]}